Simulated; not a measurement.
{"formula": "NaBaNbS4", "space_group": "P2_1/c", "property": "Bader charges", "method": {"name": "r²SCAN+rVV10, with Bader's analysis of the density", "program": "our DFT code", "known_error": "In our tests on over 100 crystals, our DFT code's and VASP's mean charges of an element differed by 0.01 e in the median, and by about 0.3 e at most, in perchlorates, where our DFT code's match a calculation with all the electrons."}, "notes": ["Sites are numbered by element in the order of the structure's list, and are given only where an element's atoms differ by 0.05 e or more.", "A Bader charge is not an oxidation state: in a salt it's usually smaller, and in an alloy it also counts how the atoms share the space.", "Our own script averages the atoms' charges, and gives any maximum of the density on a bond between two like atoms of a non-metal or metalloid to those atoms.", "The remaining notes are on the crystal's structure and ground state.", "The gap in r²SCAN+rVV10 is typically 20 to 30% too narrow, by our tests."], "structure": {"cell": {"a": 6.696, "b": 9.437, "c": 12.456, "beta": 110.59}, "sites": [["Na", "4e", 0.2354, 0.1105, 0.4749], ["Ba", "4e", 0.3843, 0.622, 0.655], ["Nb", "4e", 0.1142, 0.6171, 0.3155], ["S", "4e", 0.1862, 0.0747, 0.9315], ["S", "4e", 0.2057, 0.5629, 0.1602], ["S", "4e", 0.2393, 0.1608, 0.2389], ["S", "4e", 0.3209, 0.6968, 0.9093]], "relaxed_in": "r²SCAN+rVV10", "starting_structure": "a guess, made by putting other elements into another crystal's structure, and relaxing or resizing it with learned potentials"}, "values": {"mean_charges_e": {"Na": 0.88, "Ba": 1.51, "Nb": 1.93, "S": -1.08}, "charges_of_unlike_sites_e": {"S1": -1.05, "S2": -1.1, "S3": -1.06, "S4": -1.11}, "mean_basin_volumes_Å3": {"Na": 10.1, "Ba": 26.4, "Nb": 14.1, "S": 33.4}}, "ground_state": {"method": "r²SCAN+rVV10", "program": "our DFT code", "energy_above_hull_meV_per_atom": 0, "magnetic_order": "none"}, "run_times": {"this_property": ["Our DFT code, r²SCAN+rVV10 single point with Bader charges (28 atoms, 60 k-points): 25 s on 16 vCPUs (Intel Xeon)."]}}